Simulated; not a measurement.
{"material": "Pnma NdGaO₃(100) on P2₁/m HfSe₃(001)", "family": "junctions of semiconductors and insulators", "design": {"substrate": "HfSe3", "film": "NdGaO3", "fit": 1}, "method": "One abrupt interface between two stoichiometric slabs in vacuum, at 0 K, with the film strained to the substrate. Indices are on the axes of each space group's standard setting. Each crystal was relaxed beforehand in r²SCAN+rVV10 in VASP. The learned potential PET-MAD ranked its faces and endings, and with D3 chose the arrangement, and but for magnetic metals and some other magnets set the film's thinning and inner displacements and each slab's far face, which DFT holds as they are. r²SCAN+rVV10 in our DFT code (PAW, 480 eV, dipole correction) relaxed up to 6 Å on each side of the interface, and the same atoms of each slab alone, for up to three pairs of endings. The values are those of the pair with the highest work of separation less the cost of its two cuts, which is the potential's less what the bare slabs gain in DFT. Band edges are those of the unstrained bulk crystals in HSE06, plus any spin–orbit shift from r²SCAN in VASP, lined up by the atoms' potentials in each slab's middle, and followed to the interface along any field there.", "check_against_measurements": {"summary": "The valence offsets were compared with published measurements on 103 pairs, whatever face was measured, and the conduction offsets on 40, many of them derived from measured gaps. They were 0.91 and 0.93 eV off (root mean square). Half of the valence offsets were within 0.38 eV, but 19 missed by over 1 eV, and the worst by 3.9 eV. Sorted afterwards, those with a face that is said to be made neutral by a partly filled plane, or with a warning of a field, did no better than predicting no change, and those with a gap of over 6 eV were about 1.2 eV off. The work and the dipole are unchecked. About a fifth of the library was added after this comparison: most of its magnets, ordered alloys and semimetals, every crystal of over 24 atoms, and those with Pr, Nd or a noble gas.", "properties": {"valence offset": {"bar": "missed, with a mean error in a change of 0.92 eV, against a bar of 0.35 and 1.76 for predicting no change", "least_change_taken_as_resolved": "0.95 eV"}, "conduction offset": {"bar": "missed, with a mean error in a change of 0.70 eV, against a bar of 0.35 and 1.42 for predicting no change", "least_change_taken_as_resolved": "0.95 eV"}}}, "warnings": ["The 4f electrons of Nd are held in the core, as for a trivalent atom, by pslibrary's PAW files with an added f projector that was set by agreement with VASP.", "In real NdGaO₃, 4f levels can lie inside this gap, which may then be narrower by half an eV or more, and neither code has them.", "Nothing tests how far the two crystals would react in time, or whether this interface could be grown. Other faces, endings or oxygen contents can give very different values."], "substrate": {"formula": "HfSe3", "space_group": "P2_1/m", "lattice_lengths_A": [5.377, 3.723, 9.495], "face": "(001)", "cells_in_the_ending": 1, "outer_planes_before_relaxing": "Se₂, Hf at 1.6 Å, Se at 2.6 Å", "on_the_relaxed_bare_face": "each element's outermost atom lies at a depth of 0.0 Å for Se and 1.6 Å for Hf", "hse06_gap_eV": 0.83, "r2scan_rvv10_gap_without_spin_orbit_coupling_eV": 0.45, "spin_orbit_coupling_included": true, "bare_ionisation_energy_eV": 5.65, "bare_electron_affinity_eV": 4.82}, "film": {"formula": "NdGaO3", "space_group": "Pnma", "lattice_lengths_A": [5.503, 7.708, 5.423], "face": "(100)", "cells_in_the_ending": 1, "outer_planes_before_relaxing": "O₂, NdGa₂O at 1.1 Å, NdO at 1.3 Å, O₂ at 2.3 Å", "on_the_relaxed_bare_face": "each element's outermost atom lies at a depth of 0.0 Å for O, 0.6 Å for Nd and 1.0 Å for Ga", "note": "The lattice lengths are the unstrained crystal's, and the bare levels the strained film's.", "hse06_gap_eV": 5.67, "r2scan_rvv10_gap_without_spin_orbit_coupling_eV": 4.63, "spin_orbit_coupling_included": true, "bare_ionisation_energy_eV": 7.64, "bare_electron_affinity_eV": 1.96}, "fit": "1 cell of NdGaO₃(100) on 2 of HfSe₃(001), with [001] along [100], in 40.0 Å² and 118 atoms; the film is strained by −0.9% and −3.4% in the plane and +1.8% along its normal", "values": {"valence_offset_eV": -1.62, "conduction_offset_eV": 3.23, "work_of_separation_J_per_m2": 0.5, "shortest_distance_across_A": 3.22, "interface_dipole_eV": 0.37, "alignment": "straddling (type I), with the lower conduction edge in HfSe₃ and the higher valence edge in HfSe₃"}, "standard_errors": {}, "definitions": {"valence_offset_eV": "The film's valence edge less the substrate's.", "conduction_offset_eV": "The film's conduction edge less the substrate's.", "work_of_separation_J_per_m2": "The energy to part the interface into two relaxed slabs, with the film still strained.", "shortest_distance_across_A": "The shortest distance between an atom of the substrate and one of the film.", "interface_dipole_eV": "How far joining raises the film's levels against the substrate's, from where a common vacuum level puts them."}, "search": ["the learned potential PET-MAD, with D3's dispersion, relaxed 32 placings of 2 pairs of endings, and has a work of separation of 0.58 J/m² for this one", "HfSe₃ ends, before relaxing and in one cell of its face, in Se₂, Hf at 1.6 Å, Se at 2.6 Å", "NdGaO₃ ends, before relaxing and in one cell of its face, in O₂, NdGa₂O at 1.1 Å, NdO at 1.3 Å, O₂ at 2.3 Å", "the potential has no spin, and was given La in place of Nd"], "other_endings": ["in the same DFT with NdGaO₃ ending in O, O at 0.4 Å, NdGa₂O at 1.5 Å, NdO at 1.8 Å (the cut goes through a plane of O₂, and leaves it partly filled, with O), which ranks 0.20 J/m² behind: valence offset −2.37 eV, conduction offset +2.47 eV, dipole +0.29 eV and work of separation 0.38 J/m², with a bare ionisation energy of 8.31 eV for NdGaO₃ and O–Se nearest across (its joined cell's furthest atom, of O, moved 1.01 Å)"], "bonding": "shortest distance across 3.22 Å (Nd–Se, the film's atom first); contacts within 1.17 times their covalent radii and 0.7 Å of both atoms' shortest: Nd–Se 2.5 per nm² at 3.22 Å", "structure": {"cell_A": [[0.0, 5.377, 0.0], [-7.446, 0.0, 0.0], [0.0, 0.0, 60.48]], "symbols": "Se Se Hf Se Se Hf Se Se Se Se Hf Se Se Hf Se Se Se Se Hf Se Se Hf Se Se Se Se Hf Se Se Hf Se Se Se Se Hf Se Se Hf Se Se Se Se Hf Se Se Hf Se Se O O Nd O Ga Ga O Nd O O O O Nd O Ga Ga O Nd O O O O Nd O Ga Ga O Nd O O O O Nd O Ga Ga O Nd O O O O Nd O Ga Ga O Nd O O O O Nd O Ga Ga O Nd O O O O Nd O Ga Ga O Nd O O", "substrate_atoms": 48, "positions_from_the_learned_potential_A": [[-2.79, 5.16, 7.0], [-2.8, 2.14, 7.02], [-0.93, 0.96, 8.62], [-0.93, 3.65, 9.61], [-2.79, 0.96, 10.59], [-2.79, 3.65, 11.58], [-0.93, 2.45, 13.17], [-0.93, 4.82, 13.21], [-2.79, 1.01, 16.42], [-2.79, 3.38, 16.45], [-0.93, 2.18, 18.05], [-0.93, 4.88, 19.02], [-2.79, 2.18, 20.01], [-2.79, 4.88, 20.99], [-0.93, 3.68, 22.59], [-0.93, 0.67, 22.62], [-2.79, 2.24, 25.83], [-2.79, 4.61, 25.86], [-0.93, 3.42, 27.46], [-0.93, 0.72, 28.46], [-2.78, 3.42, 29.42], [-2.8, 0.73, 30.44], [-0.93, 4.98, 32.12], [-0.93, 1.94, 31.95], [-6.51, 5.16, 7.0], [-6.52, 2.14, 7.02], [-4.66, 0.96, 8.62], [-4.65, 3.65, 9.61], [-6.52, 0.96, 10.59], [-6.52, 3.65, 11.58], [-4.65, 2.45, 13.17], [-4.65, 4.82, 13.21], [-6.52, 1.01, 16.42], [-6.52, 3.38, 16.45], [-4.65, 2.18, 18.05], [-4.65, 4.88, 19.02], [-6.52, 2.18, 20.01], [-6.52, 4.88, 20.99], [-4.65, 3.68, 22.59], [-4.65, 0.67, 22.62], [-6.52, 2.24, 25.83], [-6.52, 4.61, 25.86], [-4.65, 3.42, 27.46], [-4.65, 0.73, 28.45], [-6.52, 3.42, 29.42], [-6.5, 0.73, 30.44], [-4.65, 4.78, 31.97], [-4.65, 2.01, 31.93], [-2.85, 4.74, 53.48], [-6.44, 4.73, 53.48], [-0.92, 3.81, 52.68], [-4.65, 1.5, 52.78], [-6.45, 0.96, 52.47], [-2.84, 0.96, 52.47], [-0.92, 1.19, 52.69], [-4.65, 3.83, 52.32], [-2.6, 2.59, 51.26], [-6.69, 2.6, 51.26], [-3.0, 5.36, 50.82], [-6.29, 5.36, 50.82], [-0.92, 1.23, 49.9], [-4.65, 3.5, 49.68], [-6.5, 3.82, 49.65], [-2.8, 3.81, 49.65], [-0.92, 4.15, 49.65], [-4.64, 1.11, 49.41], [-2.5, 2.3, 48.43], [-6.78, 2.32, 48.41], [-3.05, 4.96, 48.01], [-6.26, 5.01, 48.01], [-0.92, 3.79, 47.06], [-4.62, 1.5, 46.92], [-6.51, 1.15, 46.82], [-2.78, 1.15, 46.82], [-0.95, 0.79, 46.71], [-4.64, 3.88, 46.57], [-2.51, 2.71, 45.63], [-6.75, 2.65, 45.63], [-3.03, 5.34, 45.21], [-6.23, 0.02, 45.21], [-0.92, 1.19, 44.26], [-4.67, 3.48, 44.12], [-6.51, 3.84, 44.02], [-2.78, 3.84, 44.02], [-0.89, 4.19, 43.91], [-4.65, 1.1, 43.78], [-2.54, 2.33, 42.83], [-6.78, 2.27, 42.83], [-3.05, 4.96, 42.41], [-6.26, 5.01, 42.4], [-0.92, 3.79, 41.46], [-4.62, 1.5, 41.32], [-6.51, 1.15, 41.22], [-2.78, 1.15, 41.22], [-0.95, 0.79, 41.11], [-4.64, 3.88, 40.97], [-2.51, 2.71, 40.02], [-6.75, 2.65, 40.02], [-3.06, 5.37, 39.6], [-6.24, 5.35, 39.62], [-0.93, 1.18, 38.65], [-4.64, 3.48, 38.48], [-6.5, 3.85, 38.34], [-2.79, 3.85, 38.35], [-0.92, 4.18, 38.3], [-4.65, 1.05, 38.1], [-2.55, 2.26, 37.26], [-6.74, 2.26, 37.26], [-3.05, 5.0, 36.7], [-6.24, 5.0, 36.7], [-0.92, 3.83, 35.7], [-4.65, 1.25, 35.41], [-6.56, 1.32, 35.61], [-2.73, 1.32, 35.61], [-0.92, 0.78, 35.38], [-4.65, 3.9, 35.01], [-2.67, 2.87, 34.55], [-6.62, 2.87, 34.54]], "relaxed_positions_A": [[-2.79, 5.16, 7.0], [-2.8, 2.14, 7.02], [-0.93, 0.96, 8.62], [-0.93, 3.65, 9.61], [-2.79, 0.96, 10.59], [-2.79, 3.65, 11.58], [-0.93, 2.45, 13.17], [-0.93, 4.82, 13.21], [-2.79, 1.01, 16.42], [-2.79, 3.38, 16.45], [-0.93, 2.18, 18.05], [-0.93, 4.88, 19.02], [-2.79, 2.18, 20.01], [-2.79, 4.88, 20.99], [-0.93, 3.68, 22.59], [-0.93, 0.67, 22.62], [-2.79, 2.24, 25.83], [-2.79, 4.61, 25.86], [-0.93, 3.42, 27.46], [-0.93, 0.72, 28.43], [-2.79, 3.41, 29.43], [-2.77, 0.72, 30.41], [-0.93, 4.94, 32.09], [-0.93, 1.93, 31.96], [-6.51, 5.16, 7.0], [-6.52, 2.14, 7.02], [-4.66, 0.96, 8.62], [-4.65, 3.65, 9.61], [-6.52, 0.96, 10.59], [-6.52, 3.65, 11.58], [-4.65, 2.45, 13.17], [-4.65, 4.82, 13.21], [-6.52, 1.01, 16.42], [-6.52, 3.38, 16.45], [-4.65, 2.18, 18.05], [-4.65, 4.88, 19.02], [-6.52, 2.18, 20.01], [-6.52, 4.88, 20.99], [-4.65, 3.68, 22.59], [-4.65, 0.67, 22.62], [-6.52, 2.24, 25.83], [-6.52, 4.61, 25.86], [-4.65, 3.42, 27.46], [-4.65, 0.72, 28.45], [-6.52, 3.41, 29.43], [-6.54, 0.72, 30.41], [-4.65, 4.97, 32.14], [-4.65, 1.95, 31.92], [-2.85, 4.8, 53.42], [-6.45, 4.79, 53.42], [-0.93, 3.87, 52.62], [-4.65, 1.56, 52.71], [-6.45, 1.02, 52.41], [-2.85, 1.02, 52.4], [-0.93, 1.25, 52.63], [-4.65, 3.89, 52.25], [-2.61, 2.65, 51.19], [-6.69, 2.65, 51.19], [-3.0, 5.42, 50.76], [-6.29, 5.42, 50.76], [-0.92, 1.29, 49.83], [-4.65, 3.56, 49.61], [-6.5, 3.88, 49.58], [-2.8, 3.87, 49.58], [-0.93, 4.21, 49.59], [-4.65, 1.17, 49.35], [-2.51, 2.36, 48.36], [-6.78, 2.38, 48.34], [-3.06, 5.02, 47.94], [-6.27, 5.07, 47.94], [-0.93, 3.85, 46.99], [-4.62, 1.56, 46.86], [-6.51, 1.21, 46.75], [-2.79, 1.21, 46.75], [-0.95, 0.85, 46.65], [-4.65, 3.94, 46.51], [-2.52, 2.77, 45.56], [-6.75, 2.71, 45.56], [-3.03, 5.4, 45.14], [-6.24, 0.08, 45.14], [-0.92, 1.25, 44.19], [-4.68, 3.54, 44.06], [-6.51, 3.89, 43.95], [-2.79, 3.89, 43.95], [-0.9, 4.25, 43.84], [-4.65, 1.16, 43.71], [-2.55, 2.39, 42.76], [-6.78, 2.33, 42.76], [-3.06, 5.02, 42.34], [-6.27, 5.07, 42.34], [-0.93, 3.85, 41.39], [-4.62, 1.56, 41.26], [-6.51, 1.21, 41.15], [-2.79, 1.21, 41.15], [-0.95, 0.85, 41.04], [-4.65, 3.94, 40.91], [-2.52, 2.77, 39.96], [-6.75, 2.71, 39.96], [-3.1, 5.43, 39.52], [-6.21, 5.41, 39.54], [-0.93, 1.24, 38.66], [-4.65, 3.46, 38.4], [-6.5, 3.88, 38.33], [-2.79, 3.89, 38.33], [-0.92, 4.3, 38.25], [-4.65, 1.09, 38.01], [-2.49, 2.29, 37.23], [-6.81, 2.29, 37.23], [-3.07, 5.04, 36.65], [-6.22, 5.04, 36.66], [-0.93, 3.86, 35.78], [-4.65, 1.38, 35.46], [-6.59, 1.35, 35.58], [-2.7, 1.35, 35.58], [-0.92, 0.74, 35.3], [-4.65, 3.87, 35.16], [-2.65, 2.92, 34.55], [-6.65, 2.92, 34.55]], "largest_force_eV_per_A": 0.071}, "run_times": ["structure search with the learned potential PET-MAD and D3 (118 atoms): 229 s on 16 vCPUs (AMD EPYC).", "r²SCAN+rVV10 potentials and edges of a bulk crystal in our DFT code, 2 runs (8 to 20 atoms): 6 s each on 16 vCPUs (AMD EPYC).", "HSE06 band edges of a bulk crystal in our DFT code (8 atoms): 15 s on 16 vCPUs (AMD EPYC).", "HSE06 band edges of a bulk crystal in our DFT code (20 atoms): 39 s on 60 vCPUs (Intel Xeon).", "r²SCAN+rVV10 relaxation of a slab in our DFT code, 5 runs (48 to 118 atoms): 37 to 1,053 s each on 16 vCPUs (AMD EPYC, Intel Xeon).", "r²SCAN+rVV10 single point of a slab in our DFT code, 5 runs (48 to 118 atoms): 36 to 331 s each on 16 vCPUs (AMD EPYC, Intel Xeon)."]}